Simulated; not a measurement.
{"material": "amorphous Si₇₇Y₁₈La₅ oxide", "family": "silicate, aluminate and oxynitride glasses", "design": {"Al": 0, "Mg": 0, "Sr": 0, "La": 5, "Y": 18, "Sc": 0, "Ta": 0, "Ti": 0, "nitrogen": 0}, "nominal_atomic_percent": {"Si": 26.69, "Y": 6.24, "La": 1.73, "O": 65.34}, "method": "One small cell of this glass, which a learned potential quenched from the melt. r²SCAN in the DFT code relaxed the atoms without spin, in a cell whose volume the potential had set, and HSE06 was run on the result. A gap lies between a cell's highest filled and lowest empty levels at Γ, so tail and defect states count. The formation energy is from the elements' crystals and O₂ and N₂ molecules, with no correction. The quench is many orders of magnitude faster than any real melt's, and the glass has no hydrogen or pores, so a deposited film may be denser or lighter. This composition may crystallise or unmix when it is really melted.", "check_against_measurements": "None of these values has been checked against measurements.", "atoms_in_the_cell": {"La": 1, "O": 53, "Si": 22, "Y": 5}, "shows_crystalline_order": false, "formation_energy_ev_per_atom": -3.071, "r2scan_gap_ev": 4.648, "hse06_gap_ev": 5.678, "relaxation": {"converged": true, "steps": 14, "energy_change_ev": -0.144, "largest_force_left_ev_per_angstrom": 0.028}, "structure_from_the_learned_potential": {"cubic_cell_side_angstrom": 10.589, "positions_angstrom": {"La": [[3.197, 5.63, 1.315]], "O": [[5.535, 1.05, 5.842], [5.845, 9.02, 8.251], [6.473, 0.795, 10.334], [9.576, 8.543, 8.855], [0.842, 1.961, 5.423], [9.97, 4.28, 9.581], [4.023, 0.86, 0.846], [1.414, 4.68, 5.269], [7.482, 0.15, 4.506], [0.151, 3.14, 1.218], [7.415, 4.399, 10.402], [4.904, 5.114, 5.214], [1.932, 4.593, 10.452], [10.192, 3.556, 3.726], [0.674, 9.975, 5.545], [1.148, 2.327, 9.48], [2.954, 0.959, 6.107], [5.539, 5.389, 7.806], [2.121, 7.308, 5.715], [7.903, 9.283, 2.498], [9.077, 6.511, 3.072], [7.906, 3.985, 7.856], [6.186, 0.945, 2.374], [6.512, 5.216, 2.181], [0.483, 6.293, 7.291], [1.172, 6.189, 2.161], [7.531, 8.18, 10.407], [9.917, 3.648, 6.381], [8.204, 3.149, 1.991], [7.901, 0.457, 7.085], [0.124, 8.541, 2.576], [3.321, 9.099, 7.28], [1.002, 0.336, 7.835], [9.723, 6.974, 0.613], [5.51, 9.192, 3.062], [9.817, 1.156, 2.769], [7.585, 2.666, 5.575], [4.295, 7.062, 3.321], [6.783, 6.969, 4.217], [3.044, 5.349, 7.157], [3.162, 9.123, 1.763], [8.194, 5.292, 5.453], [8.326, 6.27, 8.988], [3.822, 9.317, 9.833], [3.268, 9.233, 4.473], [4.428, 0.751, 8.195], [1.661, 10.54, 10.476], [9.102, 7.873, 5.335], [5.053, 6.821, 0.439], [9.724, 0.601, 9.723], [4.805, 7.622, 5.81], [4.355, 3.118, 6.917], [5.617, 3.018, 1.051]], "Si": [[9.724, 2.698, 2.4], [0.333, 3.458, 5.146], [8.391, 6.638, 4.577], [10.42, 7.045, 2.142], [4.407, 9.725, 8.373], [0.672, 3.62, 10.342], [3.128, 10.153, 0.453], [5.583, 1.387, 0.919], [1.714, 5.825, 6.407], [1.366, 0.681, 6.259], [8.344, 3.908, 6.299], [0.68, 0.783, 9.422], [6.781, 10.251, 3.092], [6.955, 3.947, 1.328], [8.465, 4.633, 9.211], [4.503, 4.723, 6.805], [8.947, 7.512, 9.906], [4.301, 1.528, 6.761], [7.156, 1.105, 5.839], [5.248, 6.583, 4.646], [3.957, 8.725, 3.108], [3.356, 8.362, 5.851]], "Y": [[10.573, 8.321, 6.917], [9.749, 9.918, 3.766], [7.855, 10.345, 9.121], [6.8, 7.328, 1.837], [5.938, 6.988, 9.102]]}}, "structure_relaxed_by_dft": {"cubic_cell_side_angstrom": 10.589, "positions_angstrom": {"La": [[3.193, 5.564, 1.31]], "O": [[5.515, 0.993, 5.802], [5.845, 8.988, 8.313], [6.452, 0.727, 10.389], [9.562, 8.566, 8.869], [0.815, 1.94, 5.409], [9.948, 4.215, 9.596], [4.025, 0.905, 0.924], [1.404, 4.658, 5.264], [7.523, 0.156, 4.53], [0.239, 3.171, 1.234], [7.376, 4.482, 10.358], [4.858, 5.115, 5.163], [1.914, 4.681, 10.393], [10.182, 3.568, 3.709], [0.637, 9.967, 5.591], [1.213, 2.369, 9.495], [2.931, 0.931, 6.098], [5.529, 5.389, 7.736], [2.098, 7.29, 5.769], [7.881, 9.292, 2.507], [9.093, 6.465, 3.059], [7.897, 3.967, 7.847], [6.241, 1.008, 2.413], [6.502, 5.24, 2.129], [0.451, 6.231, 7.297], [1.199, 6.146, 2.213], [7.559, 8.089, 10.445], [9.9, 3.634, 6.37], [8.252, 3.202, 1.9], [7.854, 0.479, 7.126], [0.132, 8.516, 2.559], [3.337, 9.069, 7.309], [1.018, 0.387, 7.87], [9.825, 6.937, 0.581], [5.478, 9.281, 3.1], [9.805, 1.177, 2.712], [7.536, 2.662, 5.587], [4.329, 7.104, 3.293], [6.777, 6.957, 4.208], [3.03, 5.304, 7.162], [3.147, 9.165, 1.795], [8.171, 5.272, 5.442], [8.417, 6.266, 8.938], [3.817, 9.393, 9.867], [3.23, 9.21, 4.505], [4.451, 0.739, 8.168], [1.652, 0.011, 10.537], [9.099, 7.839, 5.303], [5.006, 6.847, 0.396], [9.745, 0.664, 9.754], [4.798, 7.61, 5.806], [4.369, 3.093, 6.854], [5.65, 3.025, 1.026]], "Si": [[9.747, 2.724, 2.363], [0.317, 3.446, 5.133], [8.393, 6.6, 4.543], [10.447, 7.01, 2.14], [4.422, 9.722, 8.403], [0.693, 3.647, 10.34], [3.122, 10.215, 0.486], [5.601, 1.392, 0.955], [1.691, 5.782, 6.416], [1.337, 0.678, 6.282], [8.328, 3.889, 6.293], [0.698, 0.837, 9.449], [6.796, 10.289, 3.125], [6.975, 3.977, 1.285], [8.478, 4.634, 9.189], [4.489, 4.703, 6.766], [8.987, 7.486, 9.916], [4.295, 1.494, 6.733], [7.139, 1.093, 5.854], [5.245, 6.587, 4.638], [3.945, 8.77, 3.136], [3.346, 8.331, 5.88]], "Y": [[10.516, 8.256, 6.912], [9.778, 9.932, 3.719], [7.897, 10.362, 9.169], [6.666, 7.366, 1.82], [5.999, 6.933, 9.106]]}}, "run_times": ["a learned potential's quench at 7 K/ps in LAMMPS, 4 melts to a run, 4 runs (401 atoms): 3,511 to 3,870 s each on 4 vCPUs (AMD EPYC).", "a learned potential's quench of 6 small cells in LAMMPS (81 atoms): 211 s on 4 vCPUs (AMD EPYC).", "r²SCAN relaxation, 6 runs (78 to 83 atoms): 46 to 171 s each on 16 vCPUs (Intel Xeon).", "r²SCAN single point, 6 runs (78 to 83 atoms): 8 to 23 s each on 16 vCPUs (Intel Xeon).", "HSE06 single point, 6 runs (78 to 83 atoms): 23 to 37 s each on 16 vCPUs (Intel Xeon)."]}